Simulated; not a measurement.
{"series": "Single impacts of Ar at 25 eV on bare Ru(0001), along the normal", "what_changes": "the aim", "about": "These values are gathered from the members' own records, and the series may have further members that aren't given here. A pair of members is compared in the methods that have both. The methods disagree on it if two put it in opposite orders, each by more than any stated margin, and it's otherwise too close to tell if one is within that margin. Signs are counted likewise. A percentage is null where the mean size is within the margin. Agreement between methods doesn't show that they're right.", "quantities": [{"quantity": "the share of its energy that the projectile takes away, in %", "methods_and_checks": ["Each value is from one trajectory of a neutral atom into a slab at rest, by Born–Oppenheimer dynamics in VASP in the functional that is named. In r²SCAN this method passed our check against measured scattering and trapping of noble gases on Pt and W, which doesn't test damage or sputtering. The periodic cells are small, which can change what leaves and the damage. Such cells were tested against much larger ones with Ar, on a learned potential. Where either cell lost an atom off its top, both lost as many in about 70%. The counts of broken bonds differed by 28% of their mean. Bonds are judged by distance."], "members": [{"member": "a point 0.1 Å from the highest Ru atom", "note": "In r²SCAN: The Ar is reflected, and keeps 7.12 eV (28.5% of its energy). Nothing else leaves within 584 fs. No bond is left broken or new.", "r²SCAN": 28.5}, {"member": "a point 0.1 Å from the middle of the widest gap between the top atoms", "note": "In r²SCAN: The Ar is reflected, and keeps 3.24 eV (13.0% of its energy). Nothing else leaves within 207 fs. No bond is left broken or new.", "r²SCAN": 13.0}, {"member": "point 1 of an evenly scattered sequence", "note": "In r²SCAN: The Ar is reflected, and keeps 11.47 eV (45.9% of its energy). Nothing else leaves within 304 fs. No bond is left broken or new.", "r²SCAN": 45.9}, {"member": "point 2 of an evenly scattered sequence", "note": "In r²SCAN: The Ar is reflected, and keeps 2.99 eV (12.0% of its energy). Nothing else leaves within 360 fs. No bond is left broken or new.", "r²SCAN": 12.0}]}, {"quantity": "the projectile's greatest depth beneath the host's highest atom, in Å", "methods_and_checks": ["Each value is from one trajectory of a neutral atom into a slab at rest, by Born–Oppenheimer dynamics in VASP in the functional that is named. In r²SCAN this method passed our check against measured scattering and trapping of noble gases on Pt and W, which doesn't test damage or sputtering."], "members": [{"member": "a point 0.1 Å from the highest Ru atom", "r²SCAN": -1.37}, {"member": "a point 0.1 Å from the middle of the widest gap between the top atoms", "r²SCAN": -0.39}, {"member": "point 1 of an evenly scattered sequence", "r²SCAN": -1.09}, {"member": "point 2 of an evenly scattered sequence", "r²SCAN": -0.38}]}, {"quantity": "the greatest kinetic energy of any of the slab's atoms, in eV", "methods_and_checks": ["Each value is from one trajectory of a neutral atom into a slab at rest, by Born–Oppenheimer dynamics in VASP in the functional that is named. In r²SCAN this method passed our check against measured scattering and trapping of noble gases on Pt and W, which doesn't test damage or sputtering."], "members": [{"member": "a point 0.1 Å from the highest Ru atom", "r²SCAN": 14.89}, {"member": "a point 0.1 Å from the middle of the widest gap between the top atoms", "r²SCAN": 4.52}, {"member": "point 1 of an evenly scattered sequence", "r²SCAN": 9.31}, {"member": "point 2 of an evenly scattered sequence", "r²SCAN": 4.52}]}, {"quantity": "the potential energy at the step with the greatest force on the projectile, in eV", "methods_and_checks": ["Single points in VASP on structures from one r²SCAN trajectory for each member, counted from the slab at rest and the projectile far away. All the methods share those structures, and what an impact leaves is partly chance, so their agreement doesn't make a jump between members a trend. No such energy has been checked against a measurement."], "members": [{"member": "a point 0.1 Å from the highest Ru atom", "r²SCAN": 18.84, "r²SCAN+rVV10": 18.62, "PBEsol": 18.06, "RPBE": 19.59}, {"member": "a point 0.1 Å from the middle of the widest gap between the top atoms", "r²SCAN": 14.82, "r²SCAN+rVV10": 14.58, "PBEsol": 13.8, "RPBE": 15.9}, {"member": "point 1 of an evenly scattered sequence", "r²SCAN": 15.62, "r²SCAN+rVV10": 15.39, "PBEsol": 14.8, "RPBE": 16.46}, {"member": "point 2 of an evenly scattered sequence", "r²SCAN": 16.02, "r²SCAN+rVV10": 15.78, "PBEsol": 14.98, "RPBE": 17.12}], "agreement": {"margin": 0.2, "all methods": {"on_each_member's_sign": {"agree": 4, "disagree": 0}, "on_each_pair's_order": {"agree": 5, "disagree": 0, "too_close_to_tell": 1}}, "r²SCAN+rVV10 against r²SCAN": {"on_each_member's_sign": {"agree": 4, "disagree": 0}, "on_each_pair's_order": {"agree": 6, "disagree": 0}, "mean_difference": -0.232, "mean_absolute_difference_as_percent_of_the_mean_size": 1.4, "mean_absolute_difference_in_changes_between_members_as_percent_of_their_mean_size": 0.6}, "PBEsol against r²SCAN": {"on_each_member's_sign": {"agree": 4, "disagree": 0}, "on_each_pair's_order": {"agree": 5, "disagree": 0, "too_close_to_tell": 1}, "mean_difference": -0.915, "mean_absolute_difference_as_percent_of_the_mean_size": 5.6, "mean_absolute_difference_in_changes_between_members_as_percent_of_their_mean_size": 7.9}, "RPBE against r²SCAN": {"on_each_member's_sign": {"agree": 4, "disagree": 0}, "on_each_pair's_order": {"agree": 6, "disagree": 0}, "mean_difference": 0.943, "mean_absolute_difference_as_percent_of_the_mean_size": 5.8, "mean_absolute_difference_in_changes_between_members_as_percent_of_their_mean_size": 10.4}}}]}